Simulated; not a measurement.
{"series": "Diffusion of S in place of Si, with one Si vacancy, along interfaces of WSi2 (C11b)", "what_changes": "the liner or cap", "about": "These values are gathered from the members' own records, and the series may have further members that aren't given here. A pair of members is compared in the methods that have both. The methods disagree on it if two put it in opposite orders, each by more than any stated margin, and it's otherwise too close to tell if one is within that margin. Signs are counted likewise. A percentage is null where the mean size is within the margin. Agreement between methods doesn't show that they're right.", "quantities": [{"quantity": "migration barrier in the easiest direction, in eV", "methods_and_checks": ["r²SCAN forms and saddles in the DFT code, from a learned potential's search, with the other methods as single points on those structures, scaled to their own lattices. They're at 0 K, with one defect in a small periodic cell. Each migration barrier counts from the lowest state in its own cell, so an interface that binds the mover can have a higher one than the crystal and still carry more. A migration barrier leaves out the cost of forming the defect. Antisites weren't sought beside a guest, while one of the host's own defects stands for any small group that was found with that atom less or more. Guests weren't tried inside the liner or cap. This sort missed its lab check, of activation energies along wires' interfaces. Differences between liners or caps were off by 0.39 eV, or 128% of their measured size. Real liners and caps are often amorphous, and ours are crystals."], "members": [{"member": "coincidence interface of tetragonal WSi2(110) with N-terminated TiN(111)", "r²SCAN": 2.4, "PBEsol": 2.21, "RPBE": 2.14}, {"member": "coincidence interface of tetragonal WSi2(110) with Si-terminated 3C-SiC(111)", "note": "For S in place of Si, with one Si vacancy, at the interface: at its highest point in either direction the two sides have sheared by 0.5 Å, which one defect couldn't do to a wide interface, so that barrier may depend on the cell's width.", "r²SCAN": 2.23, "PBEsol": 1.82, "RPBE": 1.98}, {"member": "coincidence interface of tetragonal WSi2(110) with Ta-terminated WC-type TaN(0001)", "r²SCAN": 2.54, "PBEsol": 2.19, "RPBE": 2.24}, {"member": "coincidence interface of tetragonal WSi2(110) with Ti-terminated TiN(111)", "r²SCAN": 3.54, "PBEsol": 3.24, "RPBE": 3.21}], "agreement": {"margin": 0.05, "all methods": {"on_each_member's_sign": {"agree": 4, "disagree": 0}, "on_each_pair's_order": {"agree": 5, "disagree": 0, "too_close_to_tell": 1}}, "PBEsol against r²SCAN": {"on_each_member's_sign": {"agree": 4, "disagree": 0}, "on_each_pair's_order": {"agree": 5, "disagree": 0, "too_close_to_tell": 1}, "mean_difference": -0.312, "mean_absolute_difference_as_percent_of_the_mean_size": 11.7, "mean_absolute_difference_in_changes_between_members_as_percent_of_their_mean_size": 17.4}, "RPBE against r²SCAN": {"on_each_member's_sign": {"agree": 4, "disagree": 0}, "on_each_pair's_order": {"agree": 6, "disagree": 0}, "mean_difference": -0.285, "mean_absolute_difference_as_percent_of_the_mean_size": 10.6, "mean_absolute_difference_in_changes_between_members_as_percent_of_their_mean_size": 6.9}}}, {"quantity": "segregation energy of the lowest state, in eV (negative where it's bound)", "methods_and_checks": ["r²SCAN forms and saddles in the DFT code, from a learned potential's search, with the other methods as single points on those structures, scaled to their own lattices. They're at 0 K, with one defect in a small periodic cell. Each migration barrier counts from the lowest state in its own cell, so an interface that binds the mover can have a higher one than the crystal and still carry more. A migration barrier leaves out the cost of forming the defect. Antisites weren't sought beside a guest, while one of the host's own defects stands for any small group that was found with that atom less or more. Guests weren't tried inside the liner or cap. This sort missed its lab check, of activation energies along wires' interfaces. Differences between liners or caps were off by 0.39 eV, or 128% of their measured size. Real liners and caps are often amorphous, and ours are crystals. The perfect crystal's energy, from which a segregation energy counts, is corrected to a cell of 432 sites, by a method's own change there, or else by that of r²SCAN (or RPBE, for RPBE+D4). In MoSi2 and WSi2 a defect's energy can converge slowly with the cell's size. So a weak binding's sign may differ at a lower coverage. "], "members": [{"member": "coincidence interface of tetragonal WSi2(110) with N-terminated TiN(111)", "r²SCAN": -1.72, "PBEsol": -1.57, "RPBE": -1.54}, {"member": "coincidence interface of tetragonal WSi2(110) with Si-terminated 3C-SiC(111)", "note": "For S in place of Si, with one Si vacancy, at the interface: at its highest point in either direction the two sides have sheared by 0.5 Å, which one defect couldn't do to a wide interface, so that barrier may depend on the cell's width.", "r²SCAN": -1.57, "PBEsol": -1.15, "RPBE": -1.35}, {"member": "coincidence interface of tetragonal WSi2(110) with Ta-terminated WC-type TaN(0001)", "r²SCAN": -2.1, "PBEsol": -1.89, "RPBE": -1.93}, {"member": "coincidence interface of tetragonal WSi2(110) with Ti-terminated TiN(111)", "r²SCAN": -2.02, "PBEsol": -1.77, "RPBE": -1.85}], "agreement": {"margin": 0.05, "all methods": {"on_each_member's_sign": {"agree": 4, "disagree": 0}, "on_each_pair's_order": {"agree": 6, "disagree": 0}}, "PBEsol against r²SCAN": {"on_each_member's_sign": {"agree": 4, "disagree": 0}, "on_each_pair's_order": {"agree": 6, "disagree": 0}, "mean_difference": 0.258, "mean_absolute_difference_as_percent_of_the_mean_size": 13.9, "mean_absolute_difference_in_changes_between_members_as_percent_of_their_mean_size": 45.0}, "RPBE against r²SCAN": {"on_each_member's_sign": {"agree": 4, "disagree": 0}, "on_each_pair's_order": {"agree": 6, "disagree": 0}, "mean_difference": 0.185, "mean_absolute_difference_as_percent_of_the_mean_size": 10.0, "mean_absolute_difference_in_changes_between_members_as_percent_of_their_mean_size": 8.5}}}, {"quantity": "migration barrier in the easiest direction less the perfect crystal's, in eV", "methods_and_checks": ["r²SCAN forms and saddles in the DFT code, from a learned potential's search, with the other methods as single points on those structures, scaled to their own lattices. They're at 0 K, with one defect in a small periodic cell. Each migration barrier counts from the lowest state in its own cell, so an interface that binds the mover can have a higher one than the crystal and still carry more. A migration barrier leaves out the cost of forming the defect. Antisites weren't sought beside a guest, while one of the host's own defects stands for any small group that was found with that atom less or more. Guests weren't tried inside the liner or cap. This sort missed its lab check, of activation energies along wires' interfaces. Differences between liners or caps were off by 0.39 eV, or 128% of their measured size. Real liners and caps are often amorphous, and ours are crystals."], "members": [{"member": "coincidence interface of tetragonal WSi2(110) with N-terminated TiN(111)", "r²SCAN": 1.13, "PBEsol": 0.99, "RPBE": 0.97}, {"member": "coincidence interface of tetragonal WSi2(110) with Si-terminated 3C-SiC(111)", "note": "For S in place of Si, with one Si vacancy, at the interface: at its highest point in either direction the two sides have sheared by 0.5 Å, which one defect couldn't do to a wide interface, so that barrier may depend on the cell's width.", "r²SCAN": 0.95, "PBEsol": 0.6, "RPBE": 0.82}, {"member": "coincidence interface of tetragonal WSi2(110) with Ta-terminated WC-type TaN(0001)", "r²SCAN": 1.26, "PBEsol": 0.96, "RPBE": 1.07}, {"member": "coincidence interface of tetragonal WSi2(110) with Ti-terminated TiN(111)", "r²SCAN": 2.26, "PBEsol": 2.02, "RPBE": 2.04}], "agreement": {"margin": 0.05, "all methods": {"on_each_member's_sign": {"agree": 4, "disagree": 0}, "on_each_pair's_order": {"agree": 5, "disagree": 0, "too_close_to_tell": 1}}, "PBEsol against r²SCAN": {"on_each_member's_sign": {"agree": 4, "disagree": 0}, "on_each_pair's_order": {"agree": 5, "disagree": 0, "too_close_to_tell": 1}, "mean_difference": -0.257, "mean_absolute_difference_as_percent_of_the_mean_size": 18.4, "mean_absolute_difference_in_changes_between_members_as_percent_of_their_mean_size": 17.0}, "RPBE against r²SCAN": {"on_each_member's_sign": {"agree": 4, "disagree": 0}, "on_each_pair's_order": {"agree": 6, "disagree": 0}, "mean_difference": -0.175, "mean_absolute_difference_as_percent_of_the_mean_size": 12.5, "mean_absolute_difference_in_changes_between_members_as_percent_of_their_mean_size": 7.4}}}, {"quantity": "activation energy of that mover's dilute flux in the easiest direction less the perfect crystal's, in eV (with the segregation energy counted)", "methods_and_checks": ["r²SCAN forms and saddles in the DFT code, from a learned potential's search, with the other methods as single points on those structures, scaled to their own lattices. They're at 0 K, with one defect in a small periodic cell. Each migration barrier counts from the lowest state in its own cell, so an interface that binds the mover can have a higher one than the crystal and still carry more. A migration barrier leaves out the cost of forming the defect. Antisites weren't sought beside a guest, while one of the host's own defects stands for any small group that was found with that atom less or more. Guests weren't tried inside the liner or cap. This sort missed its lab check, of activation energies along wires' interfaces. Differences between liners or caps were off by 0.39 eV, or 128% of their measured size. Real liners and caps are often amorphous, and ours are crystals. The perfect crystal's energy, from which a segregation energy counts, is corrected to a cell of 432 sites, by a method's own change there, or else by that of r²SCAN (or RPBE, for RPBE+D4). In MoSi2 and WSi2 a defect's energy can converge slowly with the cell's size. So a weak binding's sign may differ at a lower coverage. "], "members": [{"member": "coincidence interface of tetragonal WSi2(110) with N-terminated TiN(111)", "r²SCAN": -0.59, "PBEsol": -0.59, "RPBE": -0.57}, {"member": "coincidence interface of tetragonal WSi2(110) with Si-terminated 3C-SiC(111)", "note": "For S in place of Si, with one Si vacancy, at the interface: at its highest point in either direction the two sides have sheared by 0.5 Å, which one defect couldn't do to a wide interface, so that barrier may depend on the cell's width.", "r²SCAN": -0.62, "PBEsol": -0.55, "RPBE": -0.53}, {"member": "coincidence interface of tetragonal WSi2(110) with Ta-terminated WC-type TaN(0001)", "r²SCAN": -0.84, "PBEsol": -0.93, "RPBE": -0.85}, {"member": "coincidence interface of tetragonal WSi2(110) with Ti-terminated TiN(111)", "r²SCAN": 0.24, "PBEsol": 0.24, "RPBE": 0.2}], "agreement": {"margin": 0.05, "all methods": {"on_each_member's_sign": {"agree": 4, "disagree": 0}, "on_each_pair's_order": {"agree": 5, "disagree": 0, "too_close_to_tell": 1}}, "PBEsol against r²SCAN": {"on_each_member's_sign": {"agree": 4, "disagree": 0}, "on_each_pair's_order": {"agree": 5, "disagree": 0, "too_close_to_tell": 1}, "mean_difference": -0.005, "mean_absolute_difference_as_percent_of_the_mean_size": 7.0, "mean_absolute_difference_in_changes_between_members_as_percent_of_their_mean_size": 14.7}, "RPBE against r²SCAN": {"on_each_member's_sign": {"agree": 4, "disagree": 0}, "on_each_pair's_order": {"agree": 5, "disagree": 0, "too_close_to_tell": 1}, "mean_difference": 0.015, "mean_absolute_difference_as_percent_of_the_mean_size": 7.0, "mean_absolute_difference_in_changes_between_members_as_percent_of_their_mean_size": 12.8}}}]}